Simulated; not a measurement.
{"reaction": "RhCp + H2 → RhH2Cp", "what": "Oxidative addition in the gas: the metal inserts into the H–H bond of H2.", "abbreviations": {"Cp": "cyclopentadienyl, C5H5"}, "about": "One reaction of two uncharged molecules in the gas. The first is a precursor for atomic layer or chemical vapour deposition, a fragment of one or the product of its earlier exchanges, and the other a co-reactant, etchant, by-product or radical that it may meet. Such reactions run where doses overlap, and are only analogues of those on a surface. The reaction was listed by rule, so the same pair may react faster in another way, and its molecules may never have been made. Each is taken as a monomer, though some, such as BH3 and many of Al's, dimerise. Formulas show which atoms are joined, and no multiple bonds.", "method": {"program": "PySCF 2.15.1, in Gaussian basis sets with density fitting. Elements beyond Kr have scalar-relativistic core potentials, and lighter ones no relativity.", "search": "The learned potential OrbMol-v2 searched each molecule's shapes, conformers and spins. It sought the path from random guesses with the bonds half made, and by drawing the free molecules together, and followed each saddle down on both sides. Isomers of one complex are taken to interconvert freely.", "structures": "The lowest few forms of each molecule and the lowest path's saddles were relaxed in ωB97X-D3(BJ), in def2-TZVP with def2-SVP on C and H. So were that path's intermediates, and the reactants' complex and the deepest one where the potential binds them by over 34 kJ/mol, in one whole spin. That functional also gave the harmonic vibrations (by finite differences), the dipoles, the Mayer bond orders and the Hirshfeld charges, whose free atoms are spherical, spin-restricted Hartree–Fock ones.", "energies": "Single points on those structures in def2-TZVPD, with no counterpoise correction. ωB97M-V is the main method, and each molecule has the spin that is lowest in it. Open shells are unrestricted, and so is a singlet saddle, pair's complex or molecule with a partly filled d shell, where ωB97X-D3(BJ) finds that lower. Those states were tested for stability only in that functional, from which the others start. The d⁰ molecules of Cr, Ru and Os were tested too, unless a doubt says otherwise, but are taken as open shells only where all four functionals prefer that by 8 kJ/mol or more, since exact exchange favours it. Other singlet molecules are restricted and untested. r²SCAN has no exact exchange, and usually puts barriers too low. Spin–orbit coupling is left out, but for the levels of free O, OH and halogen atoms, which are from separate first-order PBE0 runs in our DFT code.", "CCSD(T)": "On restricted Hartree–Fock orbitals with a frozen core, in def2-TZVPP, plus MP2's change on going to def2-QZVPP. It isn't extrapolated to a complete basis. Transition metals' outer s and p shells, and the d shells of Ga to Br and In to I, are correlated in these valence bases with no counterpoise correction, which overbinds their saddles and complexes (by up to 26 kJ/mol, or 39%, in a few tests in MP2).", "thermal_terms": "Ideal gases at 1 bar, of rigid rotors with unscaled harmonic vibrations, each in one conformer. The entropy of modes under about 100 cm⁻¹ is damped by Grimme's formula. All the methods share these terms.", "rates": "Transition-state theory from the free reactants over each saddle, with Eckart's tunnelling. That is in series with their meeting, as hard spheres 5 Å across, and with the products' parting, by detailed balance with such a meeting (or for a single product, with its falling apart at kT/h). They're forward rates, in the limit of high pressure, with any complex in a steady state. An error of 10 kJ/mol changes one eightfold at 300 °C. The shared entropies' error can be tenfold too, and isn't in the spread."}, "known_errors": ["Against measurements on small molecules, ωB97M-V missed three of our five marks. Its reaction enthalpies are off by 7 kJ/mol on average (8%) in 27 cases with no transition metal, which passed, and by 20 (24%) in 14 with one, which missed. Its 16 rates of abstraction are off threefold on average, which passed. Its 12 other rates are off twentyfold, and their changes between like cases by 106%, which missed. The worst are its only two of transition metals: Ti(NMe2)4 with NH3 is ten million times too slow, for no known reason, and Fe(CO)4 with H2, which changes spin, 20,000 times too fast. Its 20 activation energies are off by 7 kJ/mol (42%), which missed. In that order CCSD(T), which lacks that Ti case, is off by 6%, 16%, elevenfold, eightfold and 21%. Four more cases have no calculated rate. Nearly all the rates are of silanes and germanes, and none is of Mo, W, Ru, Rh or Ir, nor of an exchange between centres, a silylation, an addition to an oxo or a transfer of O.", "In 47 random cases with a rate, most of them small, a separate search from other random starts gave one over ten times higher in 1 (2%), by 300,000 times, and over ten times lower in 2.", "DFT refines only the potential's lowest saddle for a stage, unless that fails. "], "molecules": {"RhCp": {"spin": "triplet", "other_spins_over_it_kJ_mol": {"singlet, as one determinant that mixes spins (⟨S²⟩ is 1.01 in ωB97M-V), so the pure spin's gap can be twice this": {"ωB97M-V": 27.8, "PW6B95-D3(BJ)": 25.3, "PBE0-D3(BJ)": 26.3, "r²SCAN-D4": 24.7}}, "charges_e": ["Rh +0.23"], "dipole_D": 1.63, "symmetry_number": 5}, "H2": {"spin": "singlet", "reacting_bonds": ["H–H 0.76 Å, order 1.00"], "dipole_D": 0.0, "symmetry_number": 2}, "RhH2Cp": {"spin": "singlet", "reacting_bonds": ["Rh–H 1.55 Å, order 0.88"], "charges_e": ["Rh +0.25"], "dipole_D": 2.39, "symmetry_number": 1}}, "the_parted_bond_in_the_product": "H–H 1.82 Å, order 0.05", "reaction_enthalpy_at_298_K_kJ_mol": {"ωB97M-V": -105.7, "PW6B95-D3(BJ)": -101.7, "PBE0-D3(BJ)": -114.3, "r²SCAN-D4": -143.9, "CCSD(T)": -131.4, "range": "42.2 kJ/mol, 35% of their mean size", "signs": "agree"}, "of_which_zero_point_kJ_mol": 17.4, "reaction_entropy_at_298_K_J_mol_K": -119.5, "ωB97M-V_reaction_free_energy_at_1_bar_kJ_mol": {"100 °C": -61.0, "200 °C": -48.6, "300 °C": -36.2, "400 °C": -23.7}, "paths": [{"whole_spin": "singlet", "tries": 80, "path": "The lowest found. A lower one may exist.", "stages": [{"no_barrier": "On the potential the free reactants can fall together into the product with no barrier. ωB97X-D3(BJ) single points at 26 places on that approach, from +49 to -113 kJ/mol over those molecules in their lowest spins, show none over 4 kJ/mol, though one between two of them wouldn't show, and that functional and basis tend to bind more than ωB97M-V does."}]}, {"whole_spin": "triplet", "tries": 288, "path": "The lowest found, which DFT didn't confirm whole, so it has no rate. A lower one may exist.", "stages": [{"no_saddle_in_DFT": "The potential has one between the reactants' complex and an intermediate with both the old and the new bonds. DFT converged one from it, but its descents didn't reach those minima.", "electronic_energy_of_the_potentials_saddle_over_the_free_reactants_kJ_mol": {"ωB97M-V": -3.0, "PW6B95-D3(BJ)": -4.6, "PBE0-D3(BJ)": -2.4, "r²SCAN-D4": -1.2, "range": "3.4 kJ/mol, of values near zero", "signs": "too near zero to tell"}}, {"no_saddle_in_DFT": "The potential has one between an intermediate with both the old and the new bonds and the product. DFT converged no saddle from it.", "electronic_energy_of_the_potentials_saddle_over_the_free_reactants_kJ_mol": {"ωB97M-V": -41.9, "PW6B95-D3(BJ)": -41.2, "PBE0-D3(BJ)": -58.7, "r²SCAN-D4": -90.9, "range": "49.7 kJ/mol, 85% of their mean size", "signs": "agree"}}], "lowest_complexes_found": [{"what": "an intermediate with both the old and the new bonds", "enthalpy_over_the_free_reactants_at_298_K_kJ_mol": {"ωB97M-V": -67.5, "PW6B95-D3(BJ)": -67.3, "PBE0-D3(BJ)": -80.3, "r²SCAN-D4": -97.3, "range": "30.0 kJ/mol, 38% of their mean size", "signs": "agree"}, "entropy_at_298_K_J_mol_K": -83.4, "parting": ["H–H 0.86 Å, order 0.65"], "forming": ["Rh–H 1.72 Å, order 0.35", "Rh–H 1.77 Å, order 0.36"], "charge_on_the_first_reactants_atoms_e": 0.0, "spin_on_them": 1.93}]}], "rates": {"whole_spin": "singlet", "no_saddle": "The methods enter only by the reaction's free energy, so their agreement says nothing of the rate's error.", "°C": [100, 200, 300, 400], "log10_rate_constant_cm3_per_molecule_and_s": {"hard spheres": [-8.8, -8.8, -8.7, -8.7]}, "ωB97M-V_log10_chance_per_collision": [0.0, 0.0, 0.0, 0.0], "ωB97M-V_limited_at_300_°C_by": "the reactants' meeting, so this is only a ceiling, and the need to line up can make the real rate far lower"}, "doubts": ["A single product has to lose its energy in collisions, so at a reactor's low pressure the rate can be far lower, or the product may fall apart in another way.", "Some of these results are doubtful; see the notes after them."], "notes_on_the_results": {"doubts": ["The rate is the singlet path's, which the reactants in their lowest spins can reach only by a change of spin. That crossing wasn't calculated, and can make it far slower."]}, "run_times": ["search over shapes, conformers and spins, with the learned potential OrbMol-v2, 3 runs (2 to 13 atoms): 12 to 56 s each on 4 vCPUs (AMD EPYC, Intel Xeon).", "ωB97X-D3(BJ) relaxations and vibrations, and single points in four functionals, in PySCF, 2 runs (11 to 13 atoms): 617 to 778 s each on 8 vCPUs (AMD EPYC).", "ωB97X-D3(BJ) relaxations and vibrations, and single points in four functionals, in PySCF (2 atoms): 8 s on 4 vCPUs (AMD EPYC).", "search for a reaction's path, with the learned potential OrbMol-v2, 3 runs (13 atoms): 232 to 770 s each on 16 vCPUs (AMD EPYC).", "ωB97X-D3(BJ) single points along a path, in PySCF (13 atoms): 326 s on 8 vCPUs (Intel Xeon).", "ωB97X-D3(BJ) saddle search and vibrations, and single points in four functionals, in PySCF, 2 runs (13 atoms): 2,778 to 2,786 s each on 8 vCPUs (AMD EPYC).", "ωB97X-D3(BJ) relaxation of a complex, its vibrations, and single points in four functionals, in PySCF (13 atoms): 748 s on 8 vCPUs (AMD EPYC).", "CCSD(T) in a triple-zeta basis, and MP2 in that and a quadruple-zeta one, in PySCF, 2 runs (11 to 13 atoms): 1,162 to 3,381 s each on 16 vCPUs (AMD EPYC).", "CCSD(T) in a triple-zeta basis, and MP2 in that and a quadruple-zeta one, in PySCF (2 atoms): 4 s on 4 vCPUs (AMD EPYC)."]}